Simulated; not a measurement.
{"film": "amorphous In–Ga oxide (In:Ga = 1:1)", "defect": "one H in an oxygen vacancy", "series": "Single H atoms in oxygen vacancies in amorphous In–Ga oxide (In:Ga = 1:1), from site to site", "method": "Plane-wave PAW DFT in our DFT code, at the one k-point (¼, ¼, ¼) and at the film's own fixed lattice. r²SCAN found the structures, with the middle of a smooth cutoff at 330 eV in the searches and then at 540 eV. HSE06, DD-PBE0 and HISS are single points at those structures, at 510 eV. DD-PBE0 has 1/ε∞ = 0.275 of exact exchange, by the film's calculated ε∞, and HISS is a double range-separated hybrid. An even number of electrons was relaxed without spin, and then tested for a lower magnetic state in r²SCAN, but in the hybrids only at saddles with a narrow gap. \"HSE06, relaxed\" is no single point, but has each structure converged again in HSE06. At each charge DFT relaxed starting structures about the site, and for a full shell that stayed there a learned potential proposed more. The lowest form at the site was taken, which needn't be the lowest in the cell. Where hops were searched, it then settled, step by step, into any lower minimum that it reaches with its electrons kept, either over less than 0.2 eV or, if that minimum is no hop away, by a way no higher than its lowest hop. Values are for the settled form unless they say otherwise. Only forms with the H on metal were searched, and a hydroxyl beside trapped electrons may lie lower. Further electrons count as the defect's if a metal within 4.2 Å of the H has a good share of them, so their trap may be a new bond beside it. Some starts at −1 moved metals or an O by 1 to 3 Å to make room for one, and how fast such a form arises is unknown. The learned potential followed up only the first round of those starts, and only where that gave a new or lower form. A hop moves an O or H by over 1.5 Å to another site, or changes what an H is bonded to. It keeps any trapped electrons at every minimum and saddle on its way, and in r²SCAN has a barrier back of at least 0.15 eV. Its barrier is r²SCAN's highest saddle over the start, with no zero-point energy or correction for images. Where it has several, those within 0.1 eV of that one were tested too, and some lower ones, as where its prefactor is large. Its rate adds the waiting time over any of them that lengthens the wait by a quarter or more in some method. An untested one may still be the slowest. A rate is along that one way, and counts no time in any minimum but the start. A hop's end may fall further. A single hop may be undone, so these aren't the activation energies of diffusion. Climbing-image nudged elastic bands (NEBs) ran towards the likeliest neighbouring minima. A saddle was sought at each hump, and any that converged was relaxed down both sides, until saddles, or NEBs with no hump, joined the two ends, or a few rounds had run. The lowest hops found are given, with each sort of end in turn. Rates are from harmonic transition-state theory with quantum modes and no thermal expansion, times Skodje and Truhlar's tunnelling factor for a parabolic barrier. A prefactor is one saddle's rate divided by exp(−barrier/kT), so it includes the zero-point energy, which the barrier leaves out. Every method's rate has r²SCAN's prefactor, in which any other mode within 15 cm⁻¹ of zero counts as 15. The modes are the whole cell's, at the lower cutoff. Structures and charges are r²SCAN's. In, Ga and Zn count as bonded to O within 2.65, 2.35 and 2.5 Å, and to H within 2.45, 2.2 and 2.25. A bond to O is broken or made if it passes that by 0.15 Å on both sides. Coordinates are in Å from the O, the vacant site, the H or the middle of two H.", "film's_making": "The film is modelled by 8 cubic, periodic and stoichiometric cells of 180 atoms, with no surface and no hydrogen of their own. A learned potential cooled each from a melt, at 10 K/ps from 1,900 to 700 K, at no pressure. r²SCAN relaxed the cells to zero pressure, though a cube keeps a shear stress of about 1 GPa, and aged them: it put a vacancy (neutral, and +2) or a proton at each O, or a hydride beside each metal atom, relaxed, undid that and relaxed again, and kept any form that was over 0.04 eV lower with no O–O or metal–metal bond. A wider search can still find lower ones. A sputtered or ALD film isn't made so, and its structure may differ.", "known_errors": "At 34 sites r²SCAN's search was repeated with twice the effort and another seed. Of their 50 lowest barriers, 37 stayed within 0.05 eV. The rest moved by a median of 24%, and three several-fold, mostly as the defect began in another form. At the full cutoff and with opposite finite differences, 12 hops' r²SCAN prefactors moved by 0.08 of a decade (root mean square; 20%), but the harmonic approximation itself wasn't tested. Converged again in cells eight times as large, in r²SCAN at the lower cutoff, 61 barriers moved by 0.10 eV (root mean square; 12% of their mean), and most where the defect rearranges the film widely. Nine more had saddles whose filled level lay over r²SCAN's conduction edge or within 0.3 eV of it, and at least four of those ionised. Even with their electrons kept at the defect, the nine fell by 25% on average (17% in HSE06 at those structures), and two by over 75%. At the same structures, 31 r²SCAN barriers differed in VASP by 0.05 eV (root mean square; 6%). Against the RPA at the same structures, 36 barriers of defects with H were on average 12% lower in r²SCAN, and 7 to 8% in HSE06 and DD-PBE0, while HISS's scattered by 12%. For 24 of bare vacancies, the root mean square difference was 5% in HSE06 and DD-PBE0, 10% in r²SCAN and 14% in HISS.", "lab_check": "We found no measured barrier or rate that is known to be this defect's, so these values are unchecked. Models of films' anneals and transistors' drift that were built on like calculations have missed their tests against measurements.", "cell": {"atoms": "In36 Ga36 O108", "side_Å": 13.26, "film's_density_g/cm³": 6.02}, "site": "cell 7, site 87 (InGa2), an O that was chosen at random, apart from its cell's others", "charges": [{"charge": "+1", "start": {"vacant_O_site_in_the_perfect_film": {"its_metals_(and_how_many_O_each_has)": "Ga at 1.82 Å (4 O), In at 2.03 Å (5 O), Ga at 2.11 Å (5 O)", "Bader_charge_e": -1.31, "electron's_potential_energy_over_the_mean_at_O_eV": 0.22}, "hydrogen_is": "H on metal", "hydrogen": [{"nearest_O_Å": 2.801, "its_metals": "Ga at 1.65 Å (3 O), In at 1.89 Å (4 O)", "Bader_charge_e": -0.45}]}, "search": "61 relaxations at neighbouring places, 47 NEBs and 55 saddles", "hops": [{"hop": "from H on metal to a hydroxyl", "saddles_on_the_way": 2, "H_moves_Å": [2.09], "film's_change": {"furthest_move": "O by 0.81 Å", "move_over_0.5_Å": "2 O and 1 In", "bonds_broken": "2 In–O and 2 Ga–O", "bonds_made": "3 In–O"}, "saddle": {"its_unstable_mode_moves_most": "H", "hydrogen": [{"nearest_O_Å": 1.522, "its_metals": "Ga at 2.03 Å (3 O), In at 2.05 Å (4 O)", "Bader_charge_e": -0.06}], "atoms_within_3.5_Å_of_the_moving_H_xyz": "H 0.00 0.00 0.00; O -0.69 1.34 -0.23; Ga 1.68 -0.58 0.99; In -0.11 -1.77 -1.01; Ga 0.29 2.18 1.15; O 1.75 1.14 1.62; O -2.00 -1.12 -1.64; In 0.24 1.66 -2.34; O 1.96 1.78 -1.20; O 0.21 -0.38 -3.04; Ga -3.15 -0.59 -0.36; O 1.49 -1.53 2.58; O -3.02 -0.51 1.50; O 3.32 -0.82 0.04", "imaginary_wavenumber_cm⁻¹": 1220}, "end": {"hydrogen_is": "a hydroxyl", "hydrogen": [{"nearest_O_Å": 0.968, "next_O_Å": 2.21, "between_those_O_Å": 2.99, "nearest_O's_metals": "Ga at 1.94 Å (4 O), In at 2.20 Å (6 O), In at 2.52 Å (5 O)", "Bader_charge_e": 0.57}], "trapped_electrons": {"of_the_highest_filled_level": "In with 3 O has 15% (and gains 0.66 e), Ga with 3 O has 13% (and gains 0.52 e)", "closest_of_those_metals": "In–Ga at 2.64 Å, against 3.40 in the perfect film"}}, "end_over_the_start_eV": {"r²SCAN": -0.24, "HSE06": -0.33, "DD-PBE0": -0.33, "HISS": -0.29, "HSE06, relaxed": -0.35}, "barrier_eV": {"r²SCAN": 1.16, "HSE06": 1.24, "DD-PBE0": 1.27, "HISS": 1.45, "HSE06, relaxed": 1.23}, "barrier's_range_across_methods": {"eV": 0.3, "percent_of_their_mean": 23}, "zero-point_change_eV": -0.08, "rates": {"100 °C": {"prefactor_THz": 350.0, "log10_of_the_rate_per_second": {"r²SCAN": -1.1, "HSE06": -2.2, "DD-PBE0": -2.7, "HISS": -5.1, "HSE06, relaxed": -2.0}, "range_in_decades": 4.0, "H's_rate_over_D's": 3.8}, "250 °C": {"prefactor_THz": 120.0, "log10_of_the_rate_per_second": {"r²SCAN": 2.9, "HSE06": 2.1, "DD-PBE0": 1.8, "HISS": 0.1, "HSE06, relaxed": 2.2}, "range_in_decades": 2.8, "H's_rate_over_D's": 2.2}, "400 °C": {"prefactor_THz": 76.0, "log10_of_the_rate_per_second": {"r²SCAN": 5.2, "HSE06": 4.6, "DD-PBE0": 4.3, "HISS": 3.0, "HSE06, relaxed": 4.7}, "range_in_decades": 2.2, "H's_rate_over_D's": 1.8}}}, {"hop": "from H on metal to a hydroxyl", "saddles_on_the_way": 4, "H_moves_Å": [2.63], "film's_change": {"furthest_move": "O by 1.36 Å", "move_over_0.5_Å": "3 O, 1 Ga and 1 In", "bonds_broken": "1 In–O and 2 Ga–O", "bonds_made": "2 Ga–O"}, "saddle": {"its_unstable_mode_moves_most": "H", "hydrogen": [{"nearest_O_Å": 1.538, "its_metals": "Ga at 1.82 Å (3 O), In at 2.01 Å (4 O)", "Bader_charge_e": -0.17}], "atoms_within_3.5_Å_of_the_moving_H_xyz": "H 0.00 0.00 0.00; O 0.53 1.31 -0.61; Ga 0.87 -0.50 1.52; In -1.10 -1.54 -0.67; Ga -0.67 2.01 1.33; O 0.94 1.32 1.96; O 2.47 -0.71 0.53; O -2.01 1.82 0.05; O -0.89 -0.25 -2.63; In -0.97 1.82 -1.94; In 2.59 0.98 -1.03; O 0.54 -2.38 -1.73; O 2.47 -0.60 -2.32; O -3.07 -1.02 -1.20; O 0.57 -1.27 3.16", "imaginary_wavenumber_cm⁻¹": 1103}, "end": {"hydrogen_is": "a hydroxyl", "hydrogen": [{"nearest_O_Å": 1.002, "next_O_Å": 1.58, "between_those_O_Å": 2.56, "nearest_O's_metals": "Ga at 2.14 Å (5 O), In at 2.16 Å (5 O), In at 2.19 Å (6 O)", "Bader_charge_e": 0.61}], "trapped_electrons": {"of_the_highest_filled_level": "Ga with 3 O has 21% (and gains 0.58 e), In with 4 O has 20% (and gains 0.58 e)", "closest_of_those_metals": "Ga–In at 2.66 Å, against 3.40 in the perfect film"}}, "end_over_the_start_eV": {"r²SCAN": -0.36, "HSE06": -0.32, "DD-PBE0": -0.25, "HISS": 0.03, "HSE06, relaxed": -0.34}, "barrier_eV": {"r²SCAN": 1.22, "HSE06": 1.34, "DD-PBE0": 1.41, "HISS": 1.68, "HSE06, relaxed": 1.33}, "barrier's_range_across_methods": {"eV": 0.46, "percent_of_their_mean": 33}, "zero-point_change_eV": -0.12, "rates": {"100 °C": {"prefactor_THz": 1700.0, "log10_of_the_rate_per_second": {"r²SCAN": -1.3, "HSE06": -2.8, "DD-PBE0": -3.7, "HISS": -7.5, "HSE06, relaxed": -2.7}, "range_in_decades": 6.2, "H's_rate_over_D's": 2.8}, "250 °C": {"prefactor_THz": 590.0, "log10_of_the_rate_per_second": {"r²SCAN": 3.0, "HSE06": 1.9, "DD-PBE0": 1.2, "HISS": -1.4, "HSE06, relaxed": 2.0}, "range_in_decades": 4.4, "H's_rate_over_D's": 2.0}, "400 °C": {"prefactor_THz": 380.0, "log10_of_the_rate_per_second": {"r²SCAN": 5.4, "HSE06": 4.6, "DD-PBE0": 4.1, "HISS": 2.0, "HSE06, relaxed": 4.6}, "range_in_decades": 3.4, "H's_rate_over_D's": 1.7}}}, {"hop": "H moves among the metals", "saddles_on_the_way": 2, "H_moves_Å": [2.98], "film's_change": {"furthest_move": "Ga by 0.85 Å", "move_over_0.5_Å": "1 Ga, 1 In and 1 O", "bonds_broken": "3 Ga–O", "bonds_made": "2 In–O"}, "saddle": {"its_unstable_mode_moves_most": "H", "hydrogen": [{"nearest_O_Å": 2.484, "its_metals": "Ga at 1.63 Å (3 O), Ga at 2.20 Å (3 O)", "Bader_charge_e": -0.44}], "atoms_within_3.5_Å_of_the_moving_H_xyz": "H 0.00 0.00 0.00; Ga -1.27 -0.59 0.83; Ga 2.14 -0.36 -0.39; O 2.04 1.41 -0.14; Ga 0.52 2.36 -0.67; O 1.87 -1.43 1.03; O -0.73 -2.36 0.73; O -2.65 -0.35 -0.36; O -0.66 2.57 0.69; O -0.56 1.85 -2.10; O -1.79 -0.43 2.60; Ga 0.98 -3.17 0.89", "imaginary_wavenumber_cm⁻¹": 109}, "end": {"hydrogen_is": "H on metal", "hydrogen": [{"nearest_O_Å": 2.435, "its_metals": "Ga at 1.54 Å (3 O)", "Bader_charge_e": -0.38}]}, "end_over_the_start_eV": {"r²SCAN": 1.85, "HSE06": 1.87, "DD-PBE0": 1.86, "HISS": 1.83, "HSE06, relaxed": 1.87}, "barrier_eV": {"r²SCAN": 2.01, "HSE06": 2.06, "DD-PBE0": 2.06, "HISS": 2.12, "HSE06, relaxed": 2.05}, "barrier's_range_across_methods": {"eV": 0.11, "percent_of_their_mean": 5}, "zero-point_change_eV": -0.03, "rates": {"100 °C": {"prefactor_THz": 42.0, "log10_of_the_rate_per_second": {"r²SCAN": -13.5, "HSE06": -14.1, "DD-PBE0": -14.2, "HISS": -15.1, "HSE06, relaxed": -14.0}, "range_in_decades": 1.5, "H's_rate_over_D's": 1.2}, "250 °C": {"prefactor_THz": 40.0, "log10_of_the_rate_per_second": {"r²SCAN": -5.8, "HSE06": -6.2, "DD-PBE0": -6.3, "HISS": -6.9, "HSE06, relaxed": -6.1}, "range_in_decades": 1.1, "H's_rate_over_D's": 1.1}, "400 °C": {"prefactor_THz": 39.0, "log10_of_the_rate_per_second": {"r²SCAN": -1.5, "HSE06": -1.8, "DD-PBE0": -1.9, "HISS": -2.3, "HSE06, relaxed": -1.7}, "range_in_decades": 0.8, "H's_rate_over_D's": 1.1}}}]}], "note_on_the_runs": "A run of rough relaxations has up to four, with the time of all and the steps of the longest.", "run_times": ["rough r²SCAN relaxations of a search, in our DFT code, 21 runs (180 atoms): 324 to 668 s each on 8 vCPUs (AMD EPYC, Intel Xeon).", "rough r²SCAN bands, with their saddles and descents, in our DFT code, 47 runs (180 atoms): 175 to 2,022 s each on 8 vCPUs (AMD EPYC, Intel Xeon).", "r²SCAN saddle search and single point, in our DFT code, 3 runs (180 atoms): 335 to 344 s each on 8 vCPUs (AMD EPYC).", "single points in HSE06, DD-PBE0, HISS, with the search for lower states, in our DFT code, 6 runs (180 atoms): 40 to 79 s each on one H200.", "HSE06 saddle search and single point, in our DFT code, 3 runs (180 atoms): 35 to 44 s each on one H200.", "r²SCAN relaxation and single point, in our DFT code, 3 runs (180 atoms): 276 to 358 s each on 8 vCPUs (AMD EPYC).", "HSE06 relaxation and single point, in our DFT code, 3 runs (180 atoms): 30 to 37 s each on one H200.", "the whole cell's rough r²SCAN force constants, by finite differences, in our DFT code, 4 runs (180 atoms): 193 to 230 s each on one H200."]}